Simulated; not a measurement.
{"title": "Electromigration barriers: the Al interstitial in RuAl", "crystal": {"formula": "RuAl", "structure": "CsCl type", "space group": "Pm-3m (221)", "r²SCAN conventional cell's edges in Å, and its angles": [2.983, 2.983, 2.983, 90.0, 90.0, 90.0]}, "method": "Plane-wave PAW DFT in our DFT code, in a periodic cell of 108 sites, at the perfect crystal's lattice at 0 K, with no spin–orbit coupling or zero-point energy. The learned potential PET-MAD proposed the starting structures, and gives none of the values. Structures and vibrations are r²SCAN's, without spin, with 0.25 eV of Gaussian smearing and k-points about 0.25 Å⁻¹ apart. Energies are single points on an interpolated mesh that is three times as fine, extrapolated from 0.15 eV of smearing to none, each with a search for lower electronic and magnetic states at 0.35 Å⁻¹. PBEsol and RPBE take those structures, scaled to their own volumes of the crystal. The smooth cutoff's middle is 450 eV in r²SCAN and 360 eV in the others. Each energy is corrected to zero pressure, by r²SCAN's stress and bulk modulus. The vibrations of form 2 were run separately, in 2 minutes on an H100, and aren't among its listed runs.", "lab_check": "This method missed its lab check. The main method differed from the measured values of 12 energies of vacancies' formation and migration by 12% on average; 5 elements' activation energies of self-diffusion by 3% on average; 5 elements' diffusion coefficients at high temperatures by a factor of 6.9 on average (all too low); 7 tracers' activation energies in compounds by 27% on average (5 too high); and 4 tracers' diffusion coefficients in compounds by a factor of 110 on average (all too low). Those are in Al, Co, Cu, Mo, MoSi2, Ni2Si, Ni3Al, NiAl, TiAl and W, and we found no firm value for Ru, Rh or Ir. Only the compounds' tracers were outside our limits. Compounds were taken as exactly stoichiometric, though a slight excess of one element can move their energies by more than these misses.", "our_tests": "In r²SCAN, in five or six crystals of high symmetry, cells of over twice the size moved 24 single defects' formation energies by 2% on average (0.13 eV at most), and 10 vacancies' barriers by 2% (0.08 eV). One of those cells' 9 searches for an interstitial missed its lowest form, by 0.2 eV. Denser k-points moved such energies by under 1% on average, and prefactors by up to threefold. A second search, on another potential, repeated 20 of 20 defects' barriers, and VASP's single points differed on 13 by under 1% on average (0.04 eV at most). A search can still miss a lower form or route. ", "about": "As this defect travels it carries 1 Al atom with it. A migration barrier is the highest saddle of the lowest route found on which the defect advances without end, over the lowest form that has the same atoms, which needn't lie on that route. How much it carries depends on its number too, so the activation energy adds its formation energy, with atoms taken from or given to the bulk. That is an effective energy at 300 °C, with the chemical potentials that the bulk's single defects set at the exact composition. Rates are from classical harmonic transition-state theory, with the forms in equilibrium with each other, and are poor for barriers under about 0.15 eV. All methods use r²SCAN's vibrations of all the free atoms, in which any mode under 1.0 THz counts as that, but for a saddle's unstable one. Diffusion is that of a walk on the listed hops. A hop with no prefactor of its own takes that of r²SCAN's limiting one, and a form with no vibrations of its own takes the entropy of r²SCAN's lowest. The walk's count of parallel paths can be threefold off. The temperatures stand for a working chip, an accelerated test and the hottest step in making its wiring, at zero pressure. The current's force isn't calculated here. Lengths are in Å, volumes in Å³, charges in e and moments in μB. Bader charges are rough, and are left out where the program found their basins unstable. In r²SCAN the Al interstitial rests at 0 K as Al on Ru's site and Ru interstitial, which is 0.33 eV lower, and its barrier counts from there.", "search": {"about": "The potential tried the extra atom's hops, alone and in exchange with a neighbour. The defect could have at most two further misplaced atoms or empty sites, within about 5 Å. It sought no saddle over 7 eV. r²SCAN screened the likely hops by single points, and refined the lowest routes by climbing-image elastic bands.", "on the potential": {"forms": 2, "elastic bands": 74}, "in r²SCAN": {"single points": 7, "relaxations": 2, "elastic bands": 2}}, "effective formation energy of its lowest form, eV": {"r²SCAN": 5.19, "PBEsol": 5.56, "RPBE": 5.05, "spread": "0.51 eV, or 10% of their mean size"}, "binding energy of form 1 against its parts far apart (Al on Ru's site and Ru interstitial), in eV, positive if bound": {"r²SCAN": 0.99, "PBEsol": 1.08, "RPBE": 1.0}, "supercell": [[8.9491, 8.9491, 0.0], [8.9491, 0.0, 8.9491], [8.9491, -8.9491, 0.0]], "perfect crystal, in r²SCAN": {"Al": {"mean Bader charge": 2.12, "mean Bader volume": 4.7}, "Ru": {"mean Bader charge": -2.12, "mean Bader volume": 21.8}}, "forms, with energies over each method's lowest": [{"form": 1, "energy, eV": {"r²SCAN": 0.0, "PBEsol": 0.0, "RPBE": 0.0}, "in r²SCAN": {"parts": [{"part": "Al on Ru's site", "neighbours": {"Ru": "1 at 2.22, 1 at 2.38, 4 at 2.89", "Al": "4 at 2.53"}, "Bader charge": 1.64, "Bader volume": 6.7}, {"part": "Ru interstitial", "neighbours": {"Al": "1 at 2.22, 4 at 2.41", "Ru": "1 at 2.28"}, "Bader charge": -2.18, "Bader volume": 21.6}], "dumbbell": "Ru and Ru share Ru's site, 2.28 Å apart along about ⟨100⟩.", "the parts' distances from each other, from an antisite's lattice site": [1.61], "other atoms far off any site, with that distance": [["Ru", 0.91], ["Al", 0.6]], "structure": {"elements, in order": "Al55Ru54", "positions": [[10.4498, -7.2489, 1.7001], [4.562, -1.6684, 1.6681], [4.5618, 1.6682, 1.668], [13.4111, -7.4778, 4.4625], [13.4112, -4.4864, 1.4712], [7.4718, -4.4901, 1.4719], [7.4997, -1.5505, 1.5505], [7.4717, -1.4721, 4.4899], [7.4996, 1.5505, 1.5505], [7.4716, 1.472, 4.4898], [16.2598, -7.3195, 7.3189], [7.4716, 4.4899, 1.4719], [16.4306, -4.4748, 4.4744], [16.2597, -1.6303, 1.6298], [10.4401, -4.4962, 1.4695], [10.4315, -4.4744, 4.4746], [10.4356, -1.4812, 1.4811], [10.4402, -1.4697, 4.4961], [10.4496, -1.6992, 7.2498], [10.4356, 1.4811, 1.4811], [10.4402, 1.4697, 4.496], [10.4497, 1.6994, 7.2493], [10.4402, 4.4961, 1.4696], [10.4315, 4.4745, 4.4745], [19.3892, -4.4963, 7.4794], [10.4497, 7.2491, 1.6996], [19.3892, -1.4696, 4.4527], [13.4035, -4.4744, 4.4746], [13.4113, -4.4628, 7.4775], [13.4016, -1.4949, 1.4947], [13.4113, -1.4716, 4.4862], [13.5113, -1.6685, 7.2806], [13.4016, 1.4948, 1.4948], [13.4113, 1.4714, 4.4862], [13.5112, 1.6683, 7.2806], [13.4113, 4.4863, 1.4713], [13.4035, 4.4747, 4.4747], [13.4112, 4.4627, 7.4776], [13.4111, 7.4776, 4.4626], [22.3506, -1.4948, 7.4542], [16.421, -4.4902, 7.477], [16.4209, -1.472, 4.4589], [16.4489, -1.5508, 7.3983], [16.2594, 1.6304, 1.6303], [16.4209, 1.472, 4.459], [16.4488, 1.5507, 7.3984], [16.4306, 4.4748, 4.4747], [16.4208, 4.49, 7.477], [16.2601, 7.3196, 7.3194], [19.3847, -1.4812, 7.4678], [19.3893, 1.4696, 4.4529], [19.3847, 1.4812, 7.4679], [19.3893, 4.4962, 7.4795], [22.3507, 1.4948, 7.4541], [-0.6033, 0.0009, 0.0012], [2.9999, -2.8706, -0.0001], [3.8935, -0.0003, -0.0005], [2.9996, -0.0001, 2.8701], [2.9997, 2.8702, -0.0001], [5.9416, -5.9491, -0.0002], [5.9995, -2.98, -0.0001], [6.0135, -3.0302, 3.0301], [6.1675, -0.0001, -0.0003], [5.9993, 0.0, 2.9799], [5.9415, -0.0001, 5.9489], [5.9994, 2.9799, -0.0001], [6.0133, 3.0301, 3.0301], [5.9416, 5.949, -0.0002], [8.9446, -6.1182, 0.0], [8.9172, -5.9286, 3.0205], [8.9609, -3.007, -0.0001], [8.9747, -2.9868, 2.9867], [8.9174, -3.0201, 5.9289], [8.8996, -0.0001, -0.0002], [8.9609, 0.0, 3.007], [8.9444, 0.0, 6.117], [8.9609, 3.007, -0.0001], [8.9747, 2.9867, 2.9867], [8.9173, 3.0202, 5.9287], [8.9444, 6.1173, 0.0], [8.9172, 5.9287, 3.0203], [11.9482, -5.909, 3.04], [11.9179, -5.9743, 5.9742], [11.9197, -3.0016, -0.0001], [11.9179, -2.9748, 2.9747], [11.9479, -3.0397, 5.9094], [11.9158, 0.0, 0.0], [11.9198, -0.0001, 3.0015], [11.9491, 0.0, 6.0784], [11.9198, 3.0015, -0.0001], [11.9179, 2.9748, 2.9747], [11.948, 3.0398, 5.9091], [11.9481, 5.9091, 3.0398], [11.9179, 5.9743, 5.9742], [14.8604, -5.9262, 5.9259], [14.8604, -3.0232, 3.023], [14.9627, -3.0304, 5.9187], [14.9153, 0.0, 0.0], [14.8907, -0.0001, 3.0], [14.9486, 0.0, 5.969], [14.8603, 3.0232, 3.0232], [14.9626, 3.0303, 5.9188], [14.8605, 5.9262, 5.9261], [17.9238, -2.9869, 5.9621], [17.8937, 0.0, 2.8308], [17.91, 0.0, 5.942], [17.9238, 2.9869, 5.9622], [20.8687, 0.0, 5.9475], [1.6134, 0.0006, 0.0009]]}}}, {"form": 2, "energy, eV": {"r²SCAN": 0.33, "PBEsol": 0.0, "RPBE": 0.14}, "in r²SCAN": {"parts": [{"part": "Al interstitial", "neighbours": {"Al": "1 at 2.14, 2 at 2.50", "Ru": "2 at 2.21, 4 at 2.66"}}], "dumbbell": "Al and Al share Al's site, 2.14 Å apart along about ⟨110⟩.", "other atoms far off any site, with that distance": [["Al", 1.07]], "its vibrations' entropy over form 1's, with thermal expansion, in k": 1.7, "its share of these defects at 300 °C": 0.01}}], "hops, with energies likewise": [{"hop": 1, "from form": 2, "to form": 2, "moves": ["Al goes 1.47 Å along about ⟨100⟩"], "saddle, eV": {"r²SCAN": 0.56, "PBEsol": 0.27, "RPBE": 0.35}, "r²SCAN Vineyard prefactor from form 1, THz": 16.0}, {"hop": 2, "from form": 1, "to form": 2, "moves": ["Al goes 1.37 Å along about ⟨-111⟩, from Ru's site to off the sites", "Ru goes 1.35 Å, from off the sites to Ru's site"], "saddle, eV": {"r²SCAN": 0.54, "PBEsol": 0.35, "RPBE": 0.4}, "r²SCAN Vineyard prefactor from form 1, THz": 7.7}], "directions": {"in any direction": {"the hops in one period of r²SCAN's route, each in some orientation and sense": [2, 2], "limiting hop": {"r²SCAN": 2, "PBEsol": 1, "RPBE": 1}, "migration barrier, eV": {"r²SCAN": 0.54, "PBEsol": 0.27, "RPBE": 0.35, "spread": "0.27 eV, or 71% of their mean size"}, "each method's limiting saddle over the plain Al interstitial, eV": {"r²SCAN": 0.21, "PBEsol": 0.27, "RPBE": 0.22}, "activation energy, with its formation, eV": {"r²SCAN": 5.73, "PBEsol": 5.83, "RPBE": 5.41, "spread": "0.42 eV, or 7% of their mean size"}, "r²SCAN migration volume": -1.1, "rates": {"r²SCAN unstable mode, i THz": 2.2, "r²SCAN Vineyard prefactor from form 1, in the fixed cell, THz": 7.7, "prefactor with thermal expansion, as used, THz": 4.8, "prefactor in a method with another limiting hop or lowest form, from r²SCAN's vibrations of those, with thermal expansion, as used, THz": {"PBEsol": 1.4, "RPBE": 8.1}, "log10 of the passages over one such saddle each way, per second, over the number of defects in the lowest form": {"100 °C": {"r²SCAN": 5.4, "PBEsol": 8.5, "RPBE": 8.1, "spread": 3.1}, "300 °C": {"r²SCAN": 7.9, "PBEsol": 9.8, "RPBE": 9.8, "spread": 1.9}, "400 °C": {"r²SCAN": 8.6, "PBEsol": 10.2, "RPBE": 10.3, "spread": 1.7}}}, "log10 of the defect's own diffusion coefficient at 300 °C, in cm²/s": {"r²SCAN": -7.0, "PBEsol": -5.4, "RPBE": -5.5}, "limiting saddle, in r²SCAN": {"moving atoms": [{"element": "Al", "off the straight line": 0.04, "neighbours": {"Ru": "1 at 2.19, 1 at 2.27, 2 at 2.62", "Al": "1 at 2.25, 2 at 2.47, 1 at 2.73"}}, {"element": "Ru", "off the straight line": 0.06, "neighbours": {"Al": "1 at 2.19, 1 at 2.34, 2 at 2.43, 1 at 2.53", "Ru": "1 at 2.32"}}], "structure": {"elements, in order": "Al55Ru54", "positions": [[10.5252, -7.3349, 1.6142], [4.5217, -1.5766, 1.5755], [4.5188, 1.5842, 1.5842], [13.4285, -7.4689, 4.4745], [13.4285, -4.4746, 1.4802], [7.4662, -4.4346, 1.4915], [7.4644, -1.4915, 1.4886], [7.4771, -1.466, 4.4852], [7.4649, 1.4946, 1.4946], [7.467, 1.4756, 4.4745], [16.3274, -7.3656, 7.2466], [7.467, 4.4745, 1.4756], [16.4182, -4.474, 4.4752], [16.3274, -1.7025, 1.5835], [10.4376, -4.491, 1.4675], [10.4555, -4.4436, 4.5055], [10.4363, -1.4884, 1.4849], [10.4471, -1.4863, 4.4691], [10.5088, -1.7389, 7.2102], [10.4435, 1.4939, 1.4939], [10.4446, 1.4839, 4.4754], [10.5027, 1.6735, 7.2901], [10.4446, 4.4753, 1.4839], [10.4252, 4.4762, 4.4762], [19.3697, -4.4992, 7.4799], [10.5027, 7.2901, 1.6735], [19.3697, -1.4692, 4.4499], [13.4386, -4.4891, 4.46], [13.4406, -4.4862, 7.4847], [13.3854, -1.5382, 1.536], [13.4406, -1.4644, 4.4629], [13.4813, -1.5687, 7.3804], [13.391, 1.5249, 1.5249], [13.413, 1.4479, 4.4958], [13.4708, 1.5756, 7.3725], [13.4131, 4.4958, 1.4478], [13.395, 4.5754, 4.5754], [13.4193, 4.4849, 7.4634], [13.4193, 7.4634, 4.4849], [22.2972, -1.551, 7.3981], [16.4191, -4.5069, 7.4848], [16.4191, -1.4643, 4.4422], [16.4123, -1.4817, 7.4674], [16.2352, 1.9385, 1.9384], [16.4153, 1.4915, 4.5145], [16.4134, 1.4886, 7.4575], [16.4157, 4.5016, 4.5016], [16.4261, 4.4851, 7.4832], [16.4285, 7.4552, 7.4552], [19.3715, -1.4742, 7.4749], [19.3867, 1.4675, 4.458], [19.3854, 1.4849, 7.4607], [19.3962, 4.469, 7.4628], [22.3345, 1.5359, 7.4108], [-1.0409, 0.4113, 0.4114], [2.9995, -2.9523, -0.0095], [3.3262, 0.0136, 0.0136], [3.0128, -0.0024, 2.9698], [3.0128, 2.9698, -0.0024], [5.9805, -6.0198, 0.0244], [5.9903, -2.9892, -0.0015], [5.9882, -2.983, 3.0151], [5.9201, 0.0137, 0.0137], [5.9859, -0.0009, 2.9894], [5.9501, -0.0196, 5.9728], [5.9859, 2.9894, -0.0009], [5.999, 2.9977, 2.9977], [5.9501, 5.9728, -0.0196], [8.9246, -6.1507, 0.0319], [9.0018, -5.8758, 3.0733], [8.9466, -3.0041, -0.0005], [8.9588, -2.969, 2.9822], [8.919, -3.0137, 5.9355], [8.9355, 0.0038, 0.0038], [8.9522, 0.0026, 2.9827], [8.9803, -0.0019, 6.0125], [8.9522, 2.9827, 0.0026], [8.9554, 2.9788, 2.9788], [8.9414, 3.0161, 5.9288], [8.9803, 6.0125, -0.0019], [8.9413, 5.9288, 3.0161], [11.9529, -5.925, 3.0241], [11.9219, -5.9656, 5.9595], [11.9078, -2.9974, 0.0026], [11.9219, -2.9896, 2.9835], [12.0054, -3.0423, 5.9067], [11.9197, 0.0068, 0.0068], [11.9215, 0.0017, 2.9882], [11.9487, -0.0095, 5.9968], [11.9215, 2.9882, 0.0017], [11.9285, 2.9987, 2.9987], [11.9595, 3.0311, 5.9222], [11.9595, 5.9222, 3.0311], [11.8744, 5.9771, 5.9771], [14.8858, -5.9309, 5.9301], [14.8859, -3.019, 3.0182], [14.955, -2.9963, 5.9528], [14.6918, -0.0708, -0.0708], [14.9296, 0.0244, 2.9293], [14.9394, -0.0015, 5.9599], [14.7551, 3.1341, 3.1341], [14.9373, 3.0151, 5.966], [14.9322, 5.9856, 5.9856], [17.8925, -2.9726, 5.9765], [17.8737, 0.0319, 2.7984], [17.8958, -0.0005, 5.945], [17.9079, 2.9822, 5.9801], [20.8569, 0.0026, 5.9517], [1.0104, -0.1269, -0.1269]]}}}}, "for reference, copper's vacancy, calculated alike": {"migration barrier, eV": {"r²SCAN": 0.81, "PBEsol": 0.82, "RPBE": 0.69}, "activation energy, with its formation, eV": {"r²SCAN": 1.96, "PBEsol": 2.07, "RPBE": 1.68}}, "doubts": ["Some of these results are doubtful; see the notes after them."], "notes_on_the_results": {"doubts": ["In crystals of this type an interstitial's barrier can depend strongly on the cell's size and shape.", "Among the single defects, which set the chemical potentials: The search found other magnetic states, lower by up to 0.48 eV in r²SCAN, 0.15 eV in PBEsol and 0.24 eV in RPBE. Their energies are used, but their structures weren't relaxed again. r²SCAN tends to overstate metals' magnetism."]}, "run_times": ["r²SCAN relaxation of the crystal, and its stresses in each functional, in our DFT code (2 atoms): 25 s on 16 vCPUs (AMD EPYC).", "r²SCAN relaxation in our DFT code (108 atoms): 8 s on 16 vCPUs (AMD EPYC).", "r²SCAN single point, with a search for lower electronic states, in our DFT code, 5 runs (108 to 109 atoms): 26 to 43 s each on one H200.", "PBEsol single point, with a search for lower electronic states, in our DFT code, 5 runs (108 to 109 atoms): 12 to 17 s each on one H200.", "RPBE single point, with a search for lower electronic states, in our DFT code, 5 runs (108 to 109 atoms): 16 to 21 s each on one H200.", "r²SCAN vibrations in our DFT code, 5 runs (108 to 109 atoms): 10 to 286 s each on one H200.", "search for forms and paths on a learned potential (109 atoms): 1,127 s on 16 vCPUs (Intel Xeon).", "r²SCAN single points on proposed structures in our DFT code, 2 runs (109 atoms): 6 to 18 s each on one H200.", "r²SCAN relaxation in our DFT code, 2 runs (109 atoms): 8 to 10 s each on one H200.", "r²SCAN climbing-image elastic band in our DFT code, 2 runs (109 atoms): 20 s each on one H200."]}